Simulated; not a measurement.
{"title": "Nb dissolved in Ta₂AlC", "series": ["Guests in Ta₂AlC, between the sites", "Guests in Ta₂AlC, on the Al site", "Guests in Ta₂AlC, on the Ta site", "Nb in conducting carbides, between the sites", "Nb in conducting carbides, on a metal's site"], "method": "Plane-wave PAW DFT in our DFT code, in a neutral periodic cell of the ideal crystal, of fixed size, at 0 K, with no zero-point energy or spin–orbit coupling. The learned potential PET-OMat-S 1.0 proposed starting structures, and gives none of the values. r²SCAN relaxed them with quicker settings: a 2×2×2 k-mesh, a smearing of 0.2 eV, coarser grids, larger cores for a host's late metals, and plane waves that fade out around 390 eV. r²SCAN's energies are single points at those structures, on a 6×6×5 mesh (interpolated from a coarser one) with that cutoff at 390 eV and a search for lower electronic and magnetic states, and are extrapolated from a smearing of 0.1 eV to none. PBEsol, RPBE and optB86b-vdW gave single points on the coarse mesh, with spin only where r²SCAN has moments and with those structures stretched to each one's own lattice, and take r²SCAN's correction for the mesh. Tantalum has 13 valence electrons.", "definitions": "A solution energy is that of putting one guest atom in the crystal, and is positive where that costs energy. The guest comes from body-centred cubic Nb. A removed host atom joins its own pure element (body-centred cubic Ta; face-centred cubic Al; diamond), so energies for different sites aren't for one equilibrium. A relaxation volume is by how much the defect would swell the crystal at a fixed shape (which the bulk modulus also assumes), from the cell's pressure. The strain energy is roughly what that swelling would take off the solution energy, and hasn't been taken off.", "known_errors": "These solution energies haven't been checked against measurements. In tests, a final mesh 1.6 times as dense moved 9 solution energies by 0.03 eV on average (0.9% of their size, and 0.06 eV at most). Cells of twice the size moved 15 solution energies by 0.05 eV on average (1.4% of their size, and 0.19 eV at most). VASP in our DFT code's place moved 9 solution energies by 0.01 eV on average (0.3% of their size, and 0.03 eV at most).", "host": {"name": "Ta₂AlC", "structure": "layered MAX phase", "space_group": "P6_3/mmc (194)", "r²SCAN lattice constants, Å": [3.076, 3.076, 13.93], "r²SCAN bulk modulus, GPa": 205, "supercell": "128 sites, at least 12.3 Å from their images", "formation energy, eV per atom": {"r²SCAN": -0.62, "PBEsol": -0.58, "RPBE": -0.56, "optB86b-vdW": -0.57}}, "sites": {"on the Ta site": {"solution energy, eV": {"against pure Ta": {"r²SCAN": -0.03, "PBEsol": -0.03, "RPBE": -0.05, "optB86b-vdW": -0.04}}, "agreement": "r²SCAN, PBEsol, RPBE and optB86b-vdW put it from -0.05 to -0.03 eV.", "in r²SCAN": {"guest's nearest atoms' distances, Å": {"C": [2.19, 2.2, 2.2], "Al": [2.84, 2.84]}, "guest's moment, μB": 0.0, "relaxation volume, Å³": 0.6, "those distances in the perfect crystal, Å": {"C": [2.18, 2.18, 2.18]}, "guest's distance from the site, Å": 0.02, "largest move of a host atom, Å": 0.01, "strain energy of the fixed cell, eV": 0.0, "atoms around the guest (x y z from it, Å)": "C 0.00 -1.77 -1.28; C 1.55 0.90 -1.28; C -1.55 0.90 -1.28; Al -1.55 -0.88 2.21; Al 1.55 -0.88 2.21; Al 0.00 1.80 2.21; Ta -1.54 -2.66 -0.02; Ta 1.54 -2.66 -0.02; Ta -3.08 0.00 -0.02; Ta 3.08 0.00 -0.02; Ta 1.54 2.67 -0.02; Ta -1.54 2.67 -0.02; Ta -1.54 -0.87 -2.53; Ta 1.54 -0.87 -2.53; Ta 0.00 1.79 -2.53"}}, "on the Al site": {"solution energy, eV": {"against pure Al": {"r²SCAN": 0.83, "PBEsol": 0.97, "RPBE": 0.82, "optB86b-vdW": 0.94}}, "agreement": "r²SCAN, PBEsol, RPBE and optB86b-vdW put it from 0.82 to 0.97 eV, a spread of 18% of r²SCAN's value.", "in r²SCAN": {"guest's nearest atoms' distances, Å": {"Ta": [2.88, 2.88, 2.89, 2.89, 2.89, 2.89], "Al": [3.02, 3.02, 3.02, 3.02, 3.03, 3.03]}, "guest's moment, μB": 0.0, "relaxation volume, Å³": 5.3, "those distances in the perfect crystal, Å": {"Ta": [2.85, 2.85, 2.85, 2.85, 2.85, 2.85], "Al": [3.08, 3.08, 3.08, 3.08, 3.08, 3.08]}, "guest's distance from the site, Å": 0.01, "largest move of a host atom, Å": 0.07, "strain energy of the fixed cell, eV": 0.01, "atoms around the guest (x y z from it, Å)": "Ta -1.53 0.89 -2.28; Ta -1.53 0.89 2.28; Ta 0.01 -1.78 -2.28; Ta 1.54 0.89 -2.28; Ta 1.54 0.89 2.28; Ta 0.01 -1.78 2.28; Al -3.02 0.05 0.00; Al -1.47 -2.64 0.00; Al 3.02 0.04 0.00; Al 1.49 -2.63 0.00; Al -1.54 2.61 0.00; Al 1.55 2.60 0.00"}}, "added, as an interstitial": {"solution energy, eV": {"r²SCAN": 2.71, "PBEsol": 2.85, "RPBE": 2.72, "optB86b-vdW": 2.77}, "agreement": "r²SCAN, PBEsol, RPBE and optB86b-vdW put it from 2.71 to 2.85 eV, a spread of 5% of r²SCAN's value.", "in r²SCAN": {"form": "The guest is on a site of Al, 0.03 Å from its centre. Empty or shared site: Al (5.4 Å from the guest). An atom of Al (4.9 Å from the guest) lies off the sites, 2.4 Å from an atom of Al. An atom of Al (5.0 Å from the guest) lies off the sites, 2.42 Å from an atom of Al.", "guest's nearest atoms' distances, Å": {"Al": [2.81, 2.84, 2.93, 2.95, 3.05, 3.06], "Ta": [2.9, 2.9, 2.91, 2.91, 2.92, 2.92]}, "guest's moment, μB": 0.0, "relaxation volume, Å³": 17.2, "atoms around the guest (x y z from it, Å)": "Al 2.79 0.35 0.00; Al 1.16 -2.59 0.00; Ta -1.52 0.86 -2.31; Ta -1.52 0.86 2.32; Ta 1.53 0.87 -2.31; Ta 1.53 0.87 2.31; Ta 0.00 -1.79 -2.31; Ta 0.00 -1.79 2.31; Al -2.93 0.03 0.00; Al -1.51 2.53 0.00; Al 1.46 2.68 0.00; Al -1.56 -2.63 0.00", "strain energy of the fixed cell, eV": 0.1}}}, "run_times": ["r²SCAN relaxation of the perfect supercell, in our DFT code (128 atoms): 80 s on 16 vCPUs (AMD EPYC).", "r²SCAN single points at the full cutoff, on the fine mesh with a search for lower electronic states, and on the coarse mesh, in our DFT code (128 atoms): 468 s on 32 vCPUs (AMD EPYC).", "single points in PBEsol, RPBE, optB86b-vdW, in our DFT code (128 atoms): 204 s on 8 vCPUs (AMD EPYC).", "relaxations of a reference crystal or molecule in each functional, in our DFT code, 10 runs (1 to 8 atoms): 4 to 43 s each on 8 vCPUs (AMD EPYC, Intel Xeon).", "a search for single sites' forms with the learned potential PET-OMat-S 1.0, which only proposes structures, 2 runs (128 atoms): 86 to 87 s each on 4 vCPUs (AMD EPYC).", "r²SCAN relaxations of one site, in our DFT code, 2 runs (128 atoms): 274 to 440 s each on 8 vCPUs (AMD EPYC 9755).", "r²SCAN single points at the full cutoff, on the fine mesh with a search for lower electronic states, and on the coarse mesh, in our DFT code, 6 runs (128 to 129 atoms): 31 to 40 s each on one H100.", "single points in PBEsol, RPBE, optB86b-vdW, in our DFT code, 3 runs (128 to 129 atoms): 15 to 27 s each on one H100.", "a search for forms and paths with the learned potential PET-OMat-S 1.0, which only proposes structures, 2 runs (129 atoms): 1,808 to 2,586 s each on 8 vCPUs (AMD EPYC, Intel Xeon).", "a stretch of the search for the lowest path, which is many r²SCAN relaxations and elastic bands, in our DFT code, 2 runs (129 atoms): 683 to 789 s each on one H100."]}